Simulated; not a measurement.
{"reaction": "BBr3 + CH3OH → BBr2OCH3 + HBr", "what": "Protolysis in the gas: the CH3O of CH3OH takes the place of Br on B, and that leaves with its H.", "about": "One reaction of two uncharged molecules in the gas. The first is a precursor for atomic layer or chemical vapour deposition, a fragment of one or the product of its earlier exchanges, and the other a co-reactant, etchant, by-product or radical that it may meet. Such reactions run where doses overlap, and are only analogues of those on a surface. The reaction was listed by rule, so the same pair may react faster in another way, and its molecules may never have been made. Each is taken as a monomer, though some, such as BH3 and many of Al's, dimerise. Formulas show which atoms are joined, and no multiple bonds.", "method": {"program": "PySCF 2.15.1, in Gaussian basis sets with density fitting. Elements beyond Kr have scalar-relativistic core potentials, and lighter ones no relativity.", "search": "The learned potential OrbMol-v2 searched each molecule's shapes, conformers and spins. It sought the path from random guesses with the bonds half made, and by drawing the free molecules together, and followed each saddle down on both sides. Isomers of one complex are taken to interconvert freely.", "structures": "The lowest few forms of each molecule and the lowest path's saddles were relaxed in ωB97X-D3(BJ), in def2-TZVP with def2-SVP on C and H. So were that path's intermediates, and the reactants' complex and the deepest one where the potential binds them by over 34 kJ/mol, in one whole spin. That functional also gave the harmonic vibrations (by finite differences), the dipoles, the Mayer bond orders and the Hirshfeld charges, whose free atoms are spherical, spin-restricted Hartree–Fock ones.", "energies": "Single points on those structures in def2-TZVPD, with no counterpoise correction. ωB97M-V is the main method, and each molecule has the spin that is lowest in it. Open shells are unrestricted, and so is a singlet saddle, pair's complex or molecule with a partly filled d shell, where ωB97X-D3(BJ) finds that lower. Those states were tested for stability only in that functional, from which the others start. The d⁰ molecules of Cr, Ru and Os were tested too, unless a doubt says otherwise, but are taken as open shells only where all four functionals prefer that by 8 kJ/mol or more, since exact exchange favours it. Other singlet molecules are restricted and untested. r²SCAN has no exact exchange, and usually puts barriers too low. Spin–orbit coupling is left out, but for the levels of free O, OH and halogen atoms, which are from separate first-order PBE0 runs in our DFT code.", "CCSD(T)": "On restricted Hartree–Fock orbitals with a frozen core, in def2-TZVPP, plus MP2's change on going to def2-QZVPP. It isn't extrapolated to a complete basis. Transition metals' outer s and p shells, and the d shells of Ga to Br and In to I, are correlated in these valence bases with no counterpoise correction, which overbinds their saddles and complexes (by up to 26 kJ/mol, or 39%, in a few tests in MP2).", "thermal_terms": "Ideal gases at 1 bar, of rigid rotors with unscaled harmonic vibrations, each in one conformer. The entropy of modes under about 100 cm⁻¹ is damped by Grimme's formula. All the methods share these terms.", "rates": "Transition-state theory from the free reactants over each saddle, with Eckart's tunnelling. That is in series with their meeting, as hard spheres 5 Å across, and with the products' parting, by detailed balance with such a meeting (or for a single product, with its falling apart at kT/h). They're forward rates, in the limit of high pressure, with any complex in a steady state. An error of 10 kJ/mol changes one eightfold at 300 °C. The shared entropies' error can be tenfold too, and isn't in the spread."}, "known_errors": ["Against measurements on small molecules, ωB97M-V missed three of our five marks. Its reaction enthalpies are off by 7 kJ/mol on average (8%) in 27 cases with no transition metal, which passed, and by 20 (24%) in 14 with one, which missed. Its 16 rates of abstraction are off threefold on average, which passed. Its 12 other rates are off twentyfold, and their changes between like cases by 106%, which missed. The worst are its only two of transition metals: Ti(NMe2)4 with NH3 is ten million times too slow, for no known reason, and Fe(CO)4 with H2, which changes spin, 20,000 times too fast. Its 20 activation energies are off by 7 kJ/mol (42%), which missed. In that order CCSD(T), which lacks that Ti case, is off by 6%, 16%, elevenfold, eightfold and 21%. Four more cases have no calculated rate. Nearly all the rates are of silanes and germanes, and none is of Mo, W, Ru, Rh or Ir, nor of an exchange between centres, a silylation, an addition to an oxo or a transfer of O.", "In 47 random cases with a rate, most of them small, a separate search from other random starts gave one over ten times higher in 1 (2%), by 300,000 times, and over ten times lower in 2.", "DFT refines only the potential's lowest saddle for a stage, unless that fails. "], "molecules": {"BBr3": {"spin": "singlet", "reacting_bonds": ["B–Br 1.89 Å, order 1.38"], "charges_e": ["B +0.09"], "dipole_D": 0.0, "symmetry_number": 6}, "CH3OH": {"spin": "singlet", "reacting_bonds": ["H–O 0.96 Å, order 0.98"], "dipole_D": 1.78, "symmetry_number": 1}, "BBr2OCH3": {"spin": "singlet", "reacting_bonds": ["B–O 1.33 Å, order 1.51"], "charges_e": ["B +0.17"], "dipole_D": 2.57, "symmetry_number": 1}, "HBr": {"spin": "singlet", "reacting_bonds": ["H–Br 1.42 Å, order 0.99"], "dipole_D": 0.95, "symmetry_number": 1}}, "reaction_enthalpy_at_298_K_kJ_mol": {"ωB97M-V": -83.9, "PW6B95-D3(BJ)": -79.6, "PBE0-D3(BJ)": -74.7, "r²SCAN-D4": -79.8, "CCSD(T)": -79.8, "range": "9.2 kJ/mol, 12% of their mean size", "signs": "agree"}, "of_which_zero_point_kJ_mol": -6.8, "reaction_entropy_at_298_K_J_mol_K": -7.8, "ωB97M-V_reaction_free_energy_at_1_bar_kJ_mol": {"100 °C": -80.9, "200 °C": -80.0, "300 °C": -79.3, "400 °C": -78.5}, "paths": [{"whole_spin": "singlet", "tries": 192, "path": "The lowest found. A lower one may exist.", "stages": [{"saddle_between": "the reactants' complex and the products' complex, by descents in DFT", "imaginary_mode_cm-1": "1007i", "enthalpy_over_the_free_reactants_at_298_K_kJ_mol": {"ωB97M-V": 5.8, "PW6B95-D3(BJ)": 10.7, "PBE0-D3(BJ)": 1.5, "r²SCAN-D4": -4.7, "CCSD(T)": 10.7, "range": "15.4 kJ/mol, of values near zero", "signs": "differ"}, "of_which_zero_point_kJ_mol": -5.5, "entropy_at_298_K_J_mol_K": -157.5, "parting": ["B–Br 2.55 Å, order 0.50", "H–O 1.19 Å, order 0.44"], "forming": ["B–O 1.46 Å, order 0.99", "H–Br 1.72 Å, order 0.52"], "charge_on_the_first_reactants_atoms_e": -0.21, "structure_Å": "Br 0.00 0.00 0.00; B 1.02 -0.96 -1.30; Br 1.56 -2.76 -0.94; Br 3.22 0.28 -1.65; C -0.05 0.40 -3.15; H -1.06 0.14 -2.81; H 0.26 1.36 -2.73; H 0.00 0.41 -4.24; O 0.86 -0.65 -2.71; H 1.97 -0.23 -2.72"}], "lowest_complexes_found": [{"what": "the reactants' complex", "enthalpy_over_the_free_reactants_at_298_K_kJ_mol": {"ωB97M-V": -61.4, "PW6B95-D3(BJ)": -50.9, "PBE0-D3(BJ)": -56.7, "r²SCAN-D4": -52.7, "range": "10.5 kJ/mol, 19% of their mean size", "signs": "agree"}, "entropy_at_298_K_J_mol_K": -155.1, "parting": ["B–Br 1.98 Å, order 1.18", "H–O 0.97 Å, order 0.90"], "forming": ["B–O 1.60 Å, order 0.74", "H–Br 2.68 Å, order 0.03"], "charge_on_the_first_reactants_atoms_e": -0.37}]}], "rates": {"°C": [100, 200, 300, 400], "log10_rate_constant_cm3_per_molecule_and_s": {"ωB97M-V": [-15.3, -15.1, -14.9, -14.7], "PW6B95-D3(BJ)": [-15.9, -15.6, -15.3, -15.1], "PBE0-D3(BJ)": [-14.8, -14.6, -14.5, -14.4], "r²SCAN-D4": [-14.0, -14.0, -14.0, -14.0], "CCSD(T)": [-15.9, -15.6, -15.3, -15.1], "range": [1.9, 1.6, 1.3, 1.1]}, "ωB97M-V_log10_chance_per_collision": [-5.9, -5.7, -5.6, -5.4], "ωB97M-V_limited_at_300_°C_by": "a saddle", "ωB97M-V_tunnelling_factor_at_the_highest_saddle": [1.7, 1.4, 1.3, 1.2]}, "run_times": ["search over shapes, conformers and spins, with the learned potential OrbMol-v2, 4 runs (2 to 8 atoms): 12 to 21 s each on 4 vCPUs (AMD EPYC, Intel Xeon).", "ωB97X-D3(BJ) relaxations and vibrations, and single points in four functionals, in PySCF, 2 runs (4 to 8 atoms): 130 to 271 s each on 8 vCPUs (AMD EPYC, Intel Xeon).", "ωB97X-D3(BJ) relaxations and vibrations, and single points in four functionals, in PySCF, 2 runs (2 to 6 atoms): 10 to 31 s each on 4 vCPUs (AMD EPYC).", "search for a reaction's path, with the learned potential OrbMol-v2, 2 runs (10 atoms): 166 to 320 s each on 16 vCPUs (AMD EPYC).", "ωB97X-D3(BJ) saddle search and vibrations, and single points in four functionals, in PySCF (10 atoms): 1,279 s on 8 vCPUs (AMD EPYC).", "ωB97X-D3(BJ) relaxation of a complex, its vibrations, and single points in four functionals, in PySCF (10 atoms): 723 s on 8 vCPUs (Intel Xeon).", "CCSD(T) in a triple-zeta basis, and MP2 in that and a quadruple-zeta one, in PySCF, 2 runs (8 to 10 atoms): 499 to 1,290 s each on 16 vCPUs (AMD EPYC, Intel Xeon).", "CCSD(T) in a triple-zeta basis, and MP2 in that and a quadruple-zeta one, in PySCF (4 atoms): 186 s on 8 vCPUs (AMD EPYC).", "CCSD(T) in a triple-zeta basis, and MP2 in that and a quadruple-zeta one, in PySCF, 2 runs (2 to 6 atoms): 6 to 21 s each on 4 vCPUs (AMD EPYC)."]}